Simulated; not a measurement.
{"material": "I4₁/amd NbBO₄(100) on P6₃/mmc CuScO₂(10-10)", "family": "junctions of semiconductors and insulators", "design": {"substrate": "CuScO2", "film": "NbBO4", "fit": 1}, "method": "One abrupt interface between two stoichiometric slabs in vacuum, at 0 K, with the film strained to the substrate. Indices are on the axes of each space group's standard setting. Each crystal was relaxed beforehand in r²SCAN+rVV10 in VASP. The learned potential PET-MAD ranked its faces and endings, and with D3 chose the arrangement, and but for magnetic metals and some other magnets set the film's thinning and inner displacements and each slab's far face, which DFT holds as they are. r²SCAN+rVV10 in our DFT code (PAW, 480 eV, dipole correction) relaxed up to 6 Å on each side of the interface, and the same atoms of each slab alone, for up to three pairs of endings. The values are those of the pair with the highest work of separation less the cost of its two cuts, which is the potential's less what the bare slabs gain in DFT. Band edges are those of the unstrained bulk crystals in HSE06, plus any spin–orbit shift from r²SCAN in VASP, lined up by the atoms' potentials in each slab's middle, and followed to the interface along any field there.", "check_against_measurements": {"summary": "The valence offsets were compared with published measurements on 103 pairs, whatever face was measured, and the conduction offsets on 40, many of them derived from measured gaps. They were 0.91 and 0.93 eV off (root mean square). Half of the valence offsets were within 0.38 eV, but 19 missed by over 1 eV, and the worst by 3.9 eV. Sorted afterwards, those with a face that is said to be made neutral by a partly filled plane, or with a warning of a field, did no better than predicting no change, and those with a gap of over 6 eV were about 1.2 eV off. The work and the dipole are unchecked. About a fifth of the library was added after this comparison: most of its magnets, ordered alloys and semimetals, every crystal of over 24 atoms, and those with Pr, Nd or a noble gas.", "properties": {"valence offset": {"bar": "missed, with a mean error in a change of 0.92 eV, against a bar of 0.35 and 1.76 for predicting no change", "least_change_taken_as_resolved": "0.95 eV"}, "conduction offset": {"bar": "missed, with a mean error in a change of 0.70 eV, against a bar of 0.35 and 1.42 for predicting no change", "least_change_taken_as_resolved": "0.95 eV"}}}, "warnings": ["Nothing tests how far the two crystals would react in time, or whether this interface could be grown. Other faces, endings or oxygen contents can give very different values."], "caution": "Some of these results are doubtful; see the notes after them.", "substrate": {"formula": "CuScO2", "space_group": "P6_3/mmc", "lattice_lengths_A": [3.212, 3.212, 11.378], "face": "(10-10)", "cells_in_the_ending": 1, "outer_planes_before_relaxing": "CuO₂, Sc₂ at 0.9 Å, CuO₂ at 1.9 Å, CuO₂ at 2.8 Å", "on_the_relaxed_bare_face": "each element's outermost atom lies at a depth of 0.0 Å for O, 0.1 Å for Cu and 0.9 Å for Sc", "hse06_gap_eV": 3.65, "r2scan_rvv10_gap_without_spin_orbit_coupling_eV": 2.55, "spin_orbit_coupling_included": true, "bare_ionisation_energy_eV": 5.73, "bare_electron_affinity_eV": 2.08}, "film": {"formula": "NbBO4", "space_group": "I4_1/amd", "lattice_lengths_A": [6.216, 6.216, 5.482], "face": "(100)", "cells_in_the_ending": 1, "outer_planes_before_relaxing": "O₂, Nb₂B₂O₄ at 1.1 Å, O₂ at 2.2 Å", "on_the_relaxed_bare_face": "each element's outermost atom lies at a depth of 0.0 Å for O, 0.9 Å for B and 1.1 Å for Nb", "note": "The lattice lengths are the unstrained crystal's, and the bare levels the strained film's.", "hse06_gap_eV": 4.3, "r2scan_rvv10_gap_without_spin_orbit_coupling_eV": 3.18, "spin_orbit_coupling_included": true, "bare_ionisation_energy_eV": 8.74, "bare_electron_affinity_eV": 4.44}, "fit": "2 cells of NbBO₄(100) on 2 of CuScO₂(10-10), with [010] along [1-210], in 73.1 Å² and 256 atoms; the film is strained by +3.8% and +3.4% in the plane and −1.6% along its normal", "values": {"valence_offset_eV": -1.4, "conduction_offset_eV": -0.75, "work_of_separation_J_per_m2": 1.41, "shortest_distance_across_A": 1.82, "interface_dipole_eV": 1.61, "alignment": "staggered (type II), with the lower conduction edge in NbBO₄ and the higher valence edge in CuScO₂"}, "standard_errors": {}, "definitions": {"valence_offset_eV": "The film's valence edge less the substrate's.", "conduction_offset_eV": "The film's conduction edge less the substrate's.", "work_of_separation_J_per_m2": "The energy to part the interface into two relaxed slabs, with the film still strained.", "shortest_distance_across_A": "The shortest distance between an atom of the substrate and one of the film.", "interface_dipole_eV": "How far joining raises the film's levels against the substrate's, from where a common vacuum level puts them."}, "search": ["the learned potential PET-MAD, with D3's dispersion, relaxed 32 placings, and has a work of separation of 1.41 J/m² for this one", "CuScO₂ ends, before relaxing and in one cell of its face, in CuO₂, Sc₂ at 0.9 Å, CuO₂ at 1.9 Å, CuO₂ at 2.8 Å", "NbBO₄ ends, before relaxing and in one cell of its face, in O₂, Nb₂B₂O₄ at 1.1 Å, O₂ at 2.2 Å"], "other_endings": [], "bonding": "shortest distance across 1.82 Å (O–Cu, the film's atom first); contacts within 1.17 times their covalent radii and 0.7 Å of both atoms' shortest: O–Cu 2.7 per nm² at 1.82–1.93 Å, Nb–O 5.5 per nm² at 1.93–2.04 Å, O–Sc 8.2 per nm² at 2.23–2.54 Å, B–Sc 1.4 per nm² at 2.86 Å", "structure": {"cell_A": [[6.424, 0.0, 0.0], [0.0, 11.378, 0.0], [0.0, 0.0, 50.4]], "symbols": "Cu O O Sc Sc Cu O O Cu O O Sc Sc Cu O O Cu O O Sc Sc Cu O O Cu O O Sc Sc Cu O O Cu O O Sc Sc Cu O O Cu O O Sc Sc Cu O O Cu O O Sc Sc Cu O O Cu O O Sc Sc Cu O O Cu O O Sc Sc Cu O O Cu O O Sc Sc Cu O O Cu O O Sc Sc Cu O O Cu O O Sc Sc Cu O O Cu O O Sc Sc Cu O O Cu O O Sc Sc Cu O O O O Nb Nb B B O O O O O O O O Nb Nb B B O O O O O O O O Nb Nb B B O O O O O O O O Nb Nb B B O O O O O O O O Nb Nb B B O O O O O O O O Nb Nb B B O O O O O O O O Nb Nb B B O O O O O O O O Nb Nb B B O O O O O O O O Nb Nb B B O O O O O O O O Nb Nb B B O O O O O O O O Nb Nb B B O O O O O O O O Nb Nb B B O O O O O O", "substrate_atoms": 112, "positions_from_the_learned_potential_A": [[1.6, 2.84, 6.89], [1.61, 1.02, 6.85], [1.6, 4.66, 6.85], [6.42, 0.2, 7.72], [6.42, 5.48, 7.72], [1.61, 8.53, 8.72], [1.61, 10.36, 8.58], [1.61, 6.71, 8.58], [6.42, 2.84, 9.58], [0.0, 1.02, 9.58], [6.42, 4.67, 9.58], [1.61, 11.32, 10.45], [1.6, 5.74, 10.45], [0.0, 8.53, 11.36], [0.0, 10.35, 11.39], [6.42, 6.72, 11.39], [1.61, 2.84, 12.29], [1.61, 1.02, 12.29], [1.61, 4.67, 12.29], [0.0, 0.0, 13.22], [0.0, 5.69, 13.22], [1.61, 8.53, 14.15], [1.61, 10.36, 14.15], [1.61, 6.71, 14.15], [0.0, 2.84, 15.07], [0.0, 1.02, 15.07], [0.0, 4.67, 15.07], [1.61, 0.0, 16.0], [1.61, 5.69, 16.0], [3.21, 8.53, 16.93], [3.21, 10.36, 16.93], [3.21, 6.71, 16.93], [1.61, 2.84, 17.86], [1.61, 1.02, 17.86], [1.61, 4.67, 17.86], [0.0, 0.0, 18.78], [0.0, 5.69, 18.78], [1.61, 8.53, 19.71], [1.61, 10.36, 19.71], [1.61, 6.71, 19.71], [0.01, 2.81, 20.66], [0.0, 0.97, 20.69], [0.0, 4.69, 20.62], [1.58, 11.16, 21.65], [1.64, 5.71, 21.51], [3.29, 8.4, 22.72], [3.21, 10.21, 22.6], [3.23, 6.54, 22.72], [1.65, 2.53, 23.0], [1.55, 0.79, 23.46], [1.67, 4.33, 22.94], [0.04, 0.37, 24.88], [0.0, 4.77, 24.16], [0.88, 7.34, 24.43], [1.6, 10.07, 25.28], [1.61, 4.24, 25.35], [4.82, 2.84, 6.89], [4.82, 1.02, 6.85], [4.81, 4.66, 6.85], [3.21, 0.2, 7.72], [3.2, 5.48, 7.72], [4.82, 8.53, 8.72], [4.82, 10.36, 8.58], [4.82, 6.71, 8.58], [3.21, 2.84, 9.58], [3.21, 1.02, 9.58], [3.21, 4.67, 9.58], [4.82, 11.32, 10.45], [4.82, 5.74, 10.45], [3.21, 8.53, 11.36], [3.21, 10.35, 11.39], [3.21, 6.72, 11.39], [4.82, 2.84, 12.29], [4.82, 1.02, 12.29], [4.82, 4.67, 12.29], [3.21, 0.0, 13.22], [3.21, 5.69, 13.22], [4.82, 8.53, 14.15], [4.82, 10.36, 14.15], [4.82, 6.71, 14.15], [3.21, 2.84, 15.07], [3.21, 1.02, 15.07], [3.21, 4.67, 15.07], [4.82, 0.0, 16.0], [4.82, 5.69, 16.0], [6.42, 8.53, 16.93], [6.42, 10.36, 16.93], [6.42, 6.71, 16.93], [4.82, 2.84, 17.86], [4.82, 1.02, 17.86], [4.82, 4.67, 17.86], [3.21, 0.0, 18.78], [3.21, 5.69, 18.78], [4.82, 8.53, 19.71], [4.82, 10.36, 19.71], [4.82, 6.71, 19.71], [3.2, 2.79, 20.66], [3.2, 0.95, 20.7], [3.22, 4.67, 20.58], [4.81, 11.22, 21.65], [4.8, 5.68, 21.5], [6.24, 8.36, 22.5], [6.38, 10.12, 22.31], [0.05, 6.53, 22.83], [4.76, 2.55, 23.06], [4.84, 0.81, 23.48], [4.76, 4.33, 22.97], [3.15, 0.13, 24.67], [3.2, 5.03, 24.21], [4.92, 8.52, 24.75], [4.86, 10.37, 25.31], [4.83, 4.77, 25.38], [1.62, 9.73, 43.55], [4.83, 10.52, 43.55], [4.83, 6.45, 42.48], [1.62, 8.1, 42.48], [1.62, 5.17, 42.63], [4.83, 9.39, 42.63], [0.51, 6.19, 42.65], [5.94, 8.37, 42.65], [2.73, 6.19, 42.65], [3.72, 8.37, 42.65], [4.83, 10.36, 41.37], [1.62, 9.89, 41.37], [4.83, 6.96, 40.55], [1.62, 7.6, 40.55], [1.62, 9.43, 39.44], [4.83, 5.13, 39.44], [4.83, 8.02, 39.44], [1.63, 6.54, 39.44], [3.7, 8.99, 39.43], [2.75, 5.57, 39.43], [5.96, 8.98, 39.44], [0.49, 5.58, 39.44], [1.64, 7.56, 38.34], [4.82, 7.0, 38.34], [1.6, 9.84, 37.48], [4.85, 10.4, 37.48], [4.83, 6.58, 36.38], [1.62, 7.98, 36.38], [1.62, 5.18, 36.38], [4.84, 9.38, 36.38], [0.5, 6.16, 36.38], [5.95, 8.4, 36.38], [2.76, 6.14, 36.38], [3.69, 8.41, 36.38], [4.85, 10.4, 35.28], [1.6, 9.84, 35.28], [4.81, 7.0, 34.42], [1.64, 7.56, 34.42], [1.62, 9.42, 33.32], [4.84, 5.14, 33.32], [4.83, 8.02, 33.32], [1.63, 6.54, 33.32], [3.72, 9.0, 33.32], [2.74, 5.56, 33.32], [5.98, 8.99, 33.32], [0.48, 5.57, 33.32], [1.64, 7.56, 32.22], [4.82, 7.0, 32.22], [1.6, 9.84, 31.36], [4.85, 10.4, 31.36], [4.83, 6.57, 30.28], [1.62, 8.0, 30.24], [1.61, 5.18, 30.27], [4.84, 9.37, 30.29], [0.49, 6.15, 30.26], [5.96, 8.4, 30.29], [2.74, 6.14, 30.27], [3.7, 8.41, 30.29], [4.83, 10.39, 29.21], [1.61, 9.84, 29.15], [4.81, 7.01, 28.34], [1.62, 7.56, 28.29], [1.61, 9.39, 27.09], [4.84, 5.22, 27.24], [4.82, 8.03, 27.25], [1.61, 6.55, 27.2], [3.68, 9.01, 27.27], [2.76, 5.58, 27.21], [5.97, 9.0, 27.28], [0.48, 5.58, 27.24], [1.62, 7.51, 26.08], [4.82, 7.14, 26.11], [1.62, 4.04, 43.55], [4.83, 4.83, 43.55], [4.83, 0.76, 42.48], [1.62, 2.41, 42.48], [1.62, 10.86, 42.63], [4.83, 3.7, 42.63], [0.51, 0.5, 42.65], [5.94, 2.68, 42.65], [2.73, 0.5, 42.65], [3.72, 2.68, 42.65], [4.83, 4.67, 41.37], [1.62, 4.2, 41.37], [4.83, 1.27, 40.55], [1.62, 1.91, 40.55], [1.62, 3.74, 39.44], [4.83, 10.82, 39.44], [4.83, 2.33, 39.44], [1.63, 0.85, 39.44], [3.7, 3.3, 39.43], [2.75, 11.26, 39.43], [5.96, 3.29, 39.44], [0.49, 11.27, 39.44], [1.64, 1.87, 38.34], [4.82, 1.31, 38.34], [1.6, 4.16, 37.48], [4.85, 4.71, 37.48], [4.83, 0.89, 36.38], [1.62, 2.29, 36.38], [1.62, 10.87, 36.38], [4.84, 3.69, 36.38], [0.5, 0.47, 36.38], [5.95, 2.72, 36.38], [2.76, 0.45, 36.38], [3.69, 2.73, 36.38], [4.85, 4.71, 35.28], [1.6, 4.16, 35.28], [4.81, 1.31, 34.42], [1.64, 1.87, 34.42], [1.62, 3.73, 33.32], [4.84, 10.83, 33.32], [4.83, 2.33, 33.32], [1.63, 0.85, 33.32], [3.72, 3.31, 33.32], [2.74, 11.25, 33.32], [5.98, 3.3, 33.32], [0.48, 11.26, 33.32], [1.64, 1.87, 32.22], [4.82, 1.31, 32.22], [1.6, 4.16, 31.36], [4.85, 4.71, 31.36], [4.82, 0.89, 30.27], [1.62, 2.28, 30.26], [1.61, 10.84, 30.24], [4.83, 3.69, 30.27], [0.49, 0.47, 30.24], [5.96, 2.71, 30.28], [2.74, 0.46, 30.25], [3.7, 2.72, 30.27], [4.83, 4.69, 29.18], [1.63, 4.14, 29.18], [4.82, 1.31, 28.32], [1.63, 1.86, 28.25], [1.63, 3.69, 27.2], [4.82, 10.82, 27.29], [4.84, 2.32, 27.17], [1.63, 0.85, 27.18], [3.69, 3.29, 27.18], [2.79, 11.26, 27.18], [5.99, 3.28, 27.19], [0.45, 11.26, 27.18], [1.61, 1.57, 25.95], [4.86, 1.32, 26.08]], "relaxed_positions_A": [[1.6, 2.84, 6.89], [1.61, 1.02, 6.85], [1.6, 4.66, 6.85], [6.42, 0.2, 7.72], [6.42, 5.48, 7.72], [1.61, 8.53, 8.72], [1.61, 10.36, 8.58], [1.61, 6.71, 8.58], [6.42, 2.84, 9.58], [0.0, 1.02, 9.58], [6.42, 4.67, 9.58], [1.61, 11.32, 10.45], [1.6, 5.74, 10.45], [0.0, 8.53, 11.36], [0.0, 10.35, 11.39], [6.42, 6.72, 11.39], [1.61, 2.84, 12.29], [1.61, 1.02, 12.29], [1.61, 4.67, 12.29], [0.0, 0.0, 13.22], [0.0, 5.69, 13.22], [1.61, 8.53, 14.15], [1.61, 10.36, 14.15], [1.61, 6.71, 14.15], [0.0, 2.84, 15.07], [0.0, 1.02, 15.07], [0.0, 4.67, 15.07], [1.61, 0.0, 16.0], [1.61, 5.69, 16.0], [3.21, 8.53, 16.93], [3.21, 10.36, 16.93], [3.21, 6.71, 16.93], [1.61, 2.84, 17.86], [1.61, 1.02, 17.86], [1.61, 4.67, 17.86], [0.0, 0.0, 18.78], [0.0, 5.69, 18.78], [1.61, 8.53, 19.71], [1.61, 10.36, 19.71], [1.61, 6.71, 19.71], [0.01, 2.82, 20.68], [0.0, 0.98, 20.69], [0.0, 4.7, 20.64], [1.59, 11.18, 21.64], [1.64, 5.74, 21.52], [3.3, 8.43, 22.72], [3.22, 10.24, 22.61], [3.22, 6.59, 22.72], [1.69, 2.56, 23.0], [1.56, 0.82, 23.44], [1.72, 4.36, 22.95], [0.05, 0.33, 24.83], [-0.0, 4.68, 24.12], [0.78, 7.28, 24.46], [1.6, 10.04, 25.25], [1.61, 4.21, 25.34], [4.82, 2.84, 6.89], [4.82, 1.02, 6.85], [4.81, 4.66, 6.85], [3.21, 0.2, 7.72], [3.2, 5.48, 7.72], [4.82, 8.53, 8.72], [4.82, 10.36, 8.58], [4.82, 6.71, 8.58], [3.21, 2.84, 9.58], [3.21, 1.02, 9.58], [3.21, 4.67, 9.58], [4.82, 11.32, 10.45], [4.82, 5.74, 10.45], [3.21, 8.53, 11.36], [3.21, 10.35, 11.39], [3.21, 6.72, 11.39], [4.82, 2.84, 12.29], [4.82, 1.02, 12.29], [4.82, 4.67, 12.29], [3.21, 0.0, 13.22], [3.21, 5.69, 13.22], [4.82, 8.53, 14.15], [4.82, 10.36, 14.15], [4.82, 6.71, 14.15], [3.21, 2.84, 15.07], [3.21, 1.02, 15.07], [3.21, 4.67, 15.07], [4.82, 0.0, 16.0], [4.82, 5.69, 16.0], [6.42, 8.53, 16.93], [6.42, 10.36, 16.93], [6.42, 6.71, 16.93], [4.82, 2.84, 17.86], [4.82, 1.02, 17.86], [4.82, 4.67, 17.86], [3.21, 0.0, 18.78], [3.21, 5.69, 18.78], [4.82, 8.53, 19.71], [4.82, 10.36, 19.71], [4.82, 6.71, 19.71], [3.2, 2.8, 20.66], [3.2, 0.97, 20.69], [3.22, 4.68, 20.59], [4.81, 11.24, 21.65], [4.79, 5.72, 21.53], [6.23, 8.37, 22.52], [6.39, 10.14, 22.35], [0.03, 6.52, 22.84], [4.71, 2.57, 23.04], [4.85, 0.85, 23.48], [4.7, 4.35, 22.98], [3.16, 0.14, 24.67], [3.18, 5.13, 24.28], [4.9, 8.49, 24.74], [4.86, 10.35, 25.28], [4.85, 4.75, 25.36], [1.63, 9.71, 43.54], [4.84, 10.5, 43.54], [4.84, 6.43, 42.47], [1.63, 8.08, 42.47], [1.63, 5.15, 42.62], [4.84, 9.37, 42.62], [0.52, 6.17, 42.64], [5.95, 8.35, 42.64], [2.74, 6.17, 42.64], [3.73, 8.35, 42.64], [4.84, 10.34, 41.36], [1.63, 9.87, 41.36], [4.84, 6.94, 40.54], [1.63, 7.58, 40.54], [1.63, 9.41, 39.43], [4.84, 5.11, 39.43], [4.84, 8.0, 39.43], [1.64, 6.52, 39.43], [3.71, 8.97, 39.42], [2.76, 5.56, 39.42], [5.97, 8.96, 39.43], [0.5, 5.56, 39.43], [1.65, 7.54, 38.33], [4.82, 6.98, 38.33], [1.61, 9.83, 37.47], [4.86, 10.38, 37.47], [4.84, 6.56, 36.37], [1.63, 7.96, 36.37], [1.63, 5.16, 36.37], [4.85, 9.37, 36.37], [0.51, 6.14, 36.37], [5.96, 8.39, 36.37], [2.77, 6.12, 36.37], [3.7, 8.4, 36.37], [4.86, 10.38, 35.27], [1.61, 9.83, 35.27], [4.82, 6.98, 34.41], [1.65, 7.54, 34.41], [1.62, 9.4, 33.31], [4.85, 5.12, 33.31], [4.84, 8.0, 33.31], [1.64, 6.52, 33.31], [3.73, 8.98, 33.31], [2.75, 5.54, 33.31], [5.99, 8.97, 33.31], [0.49, 5.55, 33.32], [1.65, 7.54, 32.21], [4.82, 6.98, 32.21], [1.61, 9.83, 31.35], [4.86, 10.38, 31.35], [4.84, 6.55, 30.27], [1.63, 7.98, 30.23], [1.63, 5.16, 30.25], [4.84, 9.35, 30.28], [0.5, 6.13, 30.24], [5.97, 8.38, 30.27], [2.76, 6.12, 30.25], [3.71, 8.39, 30.27], [4.84, 10.37, 29.19], [1.63, 9.82, 29.13], [4.83, 6.99, 28.32], [1.65, 7.53, 28.27], [1.62, 9.37, 27.08], [4.86, 5.2, 27.23], [4.82, 8.01, 27.23], [1.63, 6.52, 27.2], [3.69, 8.99, 27.24], [2.78, 5.55, 27.17], [5.97, 8.98, 27.25], [0.49, 5.56, 27.24], [1.63, 7.47, 26.06], [4.82, 7.11, 26.09], [1.63, 4.02, 43.54], [4.84, 4.81, 43.54], [4.84, 0.74, 42.47], [1.63, 2.4, 42.47], [1.63, 10.84, 42.62], [4.84, 3.68, 42.62], [0.52, 0.48, 42.64], [5.95, 2.66, 42.64], [2.74, 0.48, 42.64], [3.73, 2.66, 42.64], [4.84, 4.65, 41.36], [1.63, 4.18, 41.36], [4.84, 1.25, 40.54], [1.63, 1.89, 40.54], [1.63, 3.72, 39.43], [4.84, 10.8, 39.43], [4.84, 2.31, 39.43], [1.64, 0.83, 39.43], [3.71, 3.28, 39.42], [2.76, 11.24, 39.42], [5.97, 3.27, 39.43], [0.5, 11.25, 39.43], [1.65, 1.85, 38.33], [4.82, 1.29, 38.33], [1.61, 4.14, 37.47], [4.86, 4.7, 37.47], [4.84, 0.87, 36.37], [1.63, 2.27, 36.37], [1.63, 10.85, 36.37], [4.85, 3.68, 36.37], [0.51, 0.45, 36.37], [5.96, 2.7, 36.37], [2.77, 0.44, 36.37], [3.7, 2.71, 36.37], [4.86, 4.7, 35.27], [1.61, 4.14, 35.27], [4.82, 1.29, 34.41], [1.65, 1.85, 34.41], [1.62, 3.71, 33.31], [4.85, 10.81, 33.31], [4.84, 2.31, 33.31], [1.64, 0.83, 33.31], [3.73, 3.29, 33.31], [2.75, 11.23, 33.31], [5.99, 3.28, 33.31], [0.49, 11.24, 33.32], [1.65, 1.85, 32.21], [4.82, 1.29, 32.21], [1.61, 4.14, 31.35], [4.86, 4.7, 31.35], [4.84, 0.87, 30.26], [1.63, 2.26, 30.25], [1.62, 10.83, 30.22], [4.84, 3.67, 30.26], [0.5, 0.45, 30.23], [5.98, 2.69, 30.25], [2.76, 0.44, 30.24], [3.71, 2.7, 30.26], [4.84, 4.68, 29.16], [1.64, 4.13, 29.15], [4.83, 1.29, 28.31], [1.64, 1.84, 28.22], [1.64, 3.67, 27.19], [4.83, 10.8, 27.27], [4.85, 2.29, 27.16], [1.63, 0.82, 27.16], [3.69, 3.25, 27.17], [2.79, 11.22, 27.17], [6.0, 3.25, 27.17], [0.46, 11.22, 27.19], [1.61, 1.5, 25.9], [4.86, 1.28, 26.07]], "largest_force_eV_per_A": 0.036}, "notes_on_the_results": {"warnings": ["In the slab of NbBO₄, the elements' potentials have shifted from the bulk's by amounts that differ by 0.31 eV, and their mean places its edges.", "The joined cell has rearranged, moving an atom of O in CuScO₂ by 2.5 Å, and another search could end elsewhere.", "The crystals have begun to react or mix, and the values include that. These atoms have lost at least half of their shortest bonds to their own crystal, and are bonded to the other: 2 Cu of CuScO₂ (from O to O) and 3 O of CuScO₂ (from Cu to Nb)."]}, "run_times": ["structure search with the learned potential PET-MAD and D3 (256 atoms): 1,449 s on 16 vCPUs (AMD EPYC).", "r²SCAN+rVV10 potentials and edges of a bulk crystal in our DFT code, 2 runs (8 to 12 atoms): 4 to 6 s each on 16 vCPUs (AMD EPYC).", "HSE06 band edges of a bulk crystal in our DFT code, 2 runs (8 to 12 atoms): 6 to 11 s each on 16 vCPUs (AMD EPYC).", "r²SCAN+rVV10 relaxation of a slab in our DFT code, 3 runs (112 to 256 atoms): 71 to 2,185 s each on 16 vCPUs (AMD EPYC, Intel Xeon).", "r²SCAN+rVV10 single point of a slab in our DFT code, 3 runs (112 to 256 atoms): 44 to 289 s each on 16 vCPUs (AMD EPYC)."]}